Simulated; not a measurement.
{"material": "P6₃/m Si₃N₄(0001) on Cmcm AgCuS(001)", "family": "junctions of semiconductors and insulators", "design": {"substrate": "AgCuS", "film": "Si3N4", "fit": 1}, "method": "One abrupt interface between two stoichiometric slabs in vacuum, at 0 K, with the film strained to the substrate. Indices are on the axes of each space group's standard setting. Each crystal was relaxed beforehand in r²SCAN+rVV10 in VASP. The learned potential PET-MAD ranked its faces and endings, and with D3 chose the arrangement, and but for magnetic metals and some other magnets set the film's thinning and inner displacements and each slab's far face, which DFT holds as they are. r²SCAN+rVV10 in our DFT code (PAW, 480 eV, dipole correction) relaxed up to 6 Å on each side of the interface, and the same atoms of each slab alone, for up to three pairs of endings. The values are those of the pair with the highest work of separation less the cost of its two cuts, which is the potential's less what the bare slabs gain in DFT. Band edges are those of the unstrained bulk crystals in HSE06, plus any spin–orbit shift from r²SCAN in VASP, lined up by the atoms' potentials in each slab's middle, and followed to the interface along any field there.", "check_against_measurements": {"summary": "The valence offsets were compared with published measurements on 103 pairs, whatever face was measured, and the conduction offsets on 40, many of them derived from measured gaps. They were 0.91 and 0.93 eV off (root mean square). Half of the valence offsets were within 0.38 eV, but 19 missed by over 1 eV, and the worst by 3.9 eV. Sorted afterwards, those with a face that is said to be made neutral by a partly filled plane, or with a warning of a field, did no better than predicting no change, and those with a gap of over 6 eV were about 1.2 eV off. The work and the dipole are unchecked. About a fifth of the library was added after this comparison: most of its magnets, ordered alloys and semimetals, every crystal of over 24 atoms, and those with Pr, Nd or a noble gas.", "properties": {"valence offset": {"bar": "missed, with a mean error in a change of 0.92 eV, against a bar of 0.35 and 1.76 for predicting no change", "least_change_taken_as_resolved": "0.95 eV"}, "conduction offset": {"bar": "missed, with a mean error in a change of 0.70 eV, against a bar of 0.35 and 1.42 for predicting no change", "least_change_taken_as_resolved": "0.95 eV"}}}, "warnings": ["Nothing tests how far the two crystals would react in time, or whether this interface could be grown. Other faces, endings or oxygen contents can give very different values."], "caution": "Some of these results are doubtful; see the notes after them.", "substrate": {"formula": "AgCuS", "space_group": "Cmcm", "lattice_lengths_A": [3.934, 6.718, 8.112], "face": "(001)", "cells_in_the_ending": 4, "outer_planes_before_relaxing": "Cu₄S₃, Ag₄ at 2.0 Å", "on_the_relaxed_bare_face": "each element's outermost atom lies at a depth of 0.0 Å for S, 0.1 Å for Cu and 1.5 Å for Ag", "hse06_gap_eV": 1.13, "r2scan_rvv10_gap_without_spin_orbit_coupling_eV": 0.47, "spin_orbit_coupling_included": true, "bare_ionisation_energy_eV": 5.32, "bare_electron_affinity_eV": 4.19}, "film": {"formula": "Si3N4", "space_group": "P6_3/m", "lattice_lengths_A": [7.597, 7.597, 2.903], "face": "(0001)", "cells_in_the_ending": 1, "outer_planes_before_relaxing": "Si₃N₄, Si₃N₄ at 1.5 Å, Si₃N₄ at 2.9 Å", "on_the_relaxed_bare_face": "each element's outermost atom lies at a depth of 0.0 Å for N and 0.4 Å for Si", "note": "The lattice lengths are the unstrained crystal's, and the bare levels the strained film's.", "hse06_gap_eV": 5.79, "r2scan_rvv10_gap_without_spin_orbit_coupling_eV": 4.97, "spin_orbit_coupling_included": false, "bare_ionisation_energy_eV": 6.95, "bare_electron_affinity_eV": 1.16}, "fit": "1 cell of Si₃N₄(0001) on 4 of AgCuS(001), with [2-1-10] along [1-10], in 52.9 Å² and 163 atoms; the film is strained by +3.6% and +2.1% in the plane and −0.9% along its normal", "values": {"valence_offset_eV": -0.42, "conduction_offset_eV": 4.24, "work_of_separation_J_per_m2": 2.34, "shortest_distance_across_A": 1.93, "interface_dipole_eV": 1.22, "alignment": "straddling (type I), with the lower conduction edge in AgCuS and the higher valence edge in AgCuS"}, "standard_errors": {}, "definitions": {"valence_offset_eV": "The film's valence edge less the substrate's.", "conduction_offset_eV": "The film's conduction edge less the substrate's.", "work_of_separation_J_per_m2": "The energy to part the interface into two relaxed slabs, with the film still strained.", "shortest_distance_across_A": "The shortest distance between an atom of the substrate and one of the film.", "interface_dipole_eV": "How far joining raises the film's levels against the substrate's, from where a common vacuum level puts them."}, "search": ["the learned potential PET-MAD, with D3's dispersion, relaxed 64 placings of 3 pairs of endings, and has a work of separation of 2.38 J/m² for this one", "AgCuS(001) is made neutral by a partly filled outer plane, and ends, before relaxing and in 4 cells of its face, in Cu₄S₃, Ag₄ at 2.0 Å", "Si₃N₄ ends, before relaxing and in one cell of its face, in Si₃N₄, Si₃N₄ at 1.5 Å, Si₃N₄ at 2.9 Å"], "other_endings": ["in the same DFT with AgCuS ending in Cu₂S₂, Ag₄ at 2.0 Å, which ranks 0.49 J/m² behind: valence offset −0.99 eV, conduction offset +3.68 eV, dipole +0.99 eV and work of separation 1.80 J/m², with a bare ionisation energy of 4.98 eV for AgCuS and N–Cu nearest across (its joined cell's furthest atom, of S, moved 2.33 Å; less sure, for next to no gap in the joined cell, a rearranged joined cell, a rearranged bare slab, the start of a reaction or of mixing and a slab that may have changed form)", "in the same DFT with AgCuS ending in S, Ag₄ at 2.0 Å, which ranks 0.79 J/m² behind: valence offset −1.69 eV, conduction offset +2.98 eV, dipole −0.31 eV and work of separation 1.56 J/m², with a bare ionisation energy of 5.57 eV for AgCuS and N–S nearest across (its joined cell's furthest atom, of Ag, moved 1.89 Å; less sure, for a field in a slab, next to no gap in the joined cell, states deep in a bare slab's gap, a rearranged joined cell and a rearranged bare slab)"], "bonding": "shortest distance across 1.93 Å (N–Cu, the film's atom first); contacts within 1.17 times their covalent radii and 0.7 Å of both atoms' shortest: N–Cu 5.7 per nm² at 1.93–1.94 Å, Si–S 5.7 per nm² at 2.27–2.28 Å", "structure": {"cell_A": [[7.785, 0.0, 0.0], [-3.81, 6.79, 0.0], [0.0, 0.0, 56.0]], "symbols": "S Ag Ag Ag Ag Cu S Cu S Cu S Cu S Ag Ag Ag Ag Cu S Cu S Cu S Cu S Ag Ag Ag Ag Cu S Cu S Cu S Cu S Ag Ag Ag Ag Cu S Cu S Cu S Cu S Ag Ag Ag Ag Cu S Cu S Cu S Cu S Ag Ag Ag Ag Cu Cu S Cu S Cu S Si Si Si N N N N Si Si Si N N N N Si Si Si N N N N Si Si Si N N N N Si Si Si N N N N Si Si Si N N N N Si Si Si N N N N Si Si Si N N N N Si Si Si N N N N Si Si Si N N N N Si Si Si N N N N Si Si Si N N N N Si Si Si N N N N", "substrate_atoms": 72, "positions_from_the_learned_potential_A": [[5.11, 3.82, 6.62], [-2.55, 5.43, 8.4], [-1.18, 2.94, 8.28], [3.59, 0.18, 8.93], [3.76, 2.97, 8.41], [3.56, 4.76, 10.61], [1.62, 5.89, 10.39], [5.58, 1.33, 10.64], [3.57, 2.49, 10.8], [-0.24, 4.66, 10.64], [-2.24, 5.86, 10.78], [1.71, 1.28, 10.54], [-0.25, 2.42, 10.44], [7.72, 0.07, 12.39], [-1.74, 3.3, 12.46], [0.4, 6.6, 12.54], [1.9, 3.42, 12.39], [2.74, 5.23, 14.47], [4.71, 4.08, 14.47], [4.65, 1.84, 14.47], [6.61, 0.69, 14.47], [-1.15, 5.23, 14.47], [0.81, 4.08, 14.47], [0.76, 1.84, 14.47], [2.72, 0.69, 14.47], [0.0, 0.0, 16.5], [-1.9, 3.39, 16.5], [0.08, 6.79, 16.5], [1.99, 3.39, 16.5], [3.22, 4.95, 18.52], [1.26, 6.1, 18.52], [5.12, 1.56, 18.52], [3.16, 2.71, 18.52], [-0.67, 4.95, 18.52], [-2.63, 6.1, 18.52], [1.23, 1.56, 18.52], [-0.73, 2.71, 18.52], [0.0, 0.0, 20.55], [-1.9, 3.39, 20.55], [0.08, 6.79, 20.55], [1.99, 3.39, 20.55], [2.74, 5.23, 22.58], [4.71, 4.08, 22.58], [4.65, 1.84, 22.58], [6.61, 0.69, 22.58], [-1.15, 5.23, 22.58], [0.81, 4.08, 22.58], [0.76, 1.84, 22.58], [2.72, 0.69, 22.58], [0.0, 0.0, 24.61], [-1.9, 3.39, 24.61], [0.08, 6.79, 24.61], [1.99, 3.39, 24.61], [3.48, 4.74, 26.42], [1.56, 5.99, 26.48], [5.43, 1.46, 26.52], [3.41, 2.49, 26.43], [-0.39, 4.88, 26.51], [-2.4, 5.95, 26.49], [1.43, 1.39, 26.56], [-0.44, 2.64, 26.62], [4.01, 6.22, 28.68], [4.62, 3.45, 28.54], [3.42, 0.34, 28.26], [1.61, 4.38, 28.47], [0.36, 5.85, 30.43], [4.08, 1.69, 30.47], [6.04, 0.5, 30.13], [1.89, 0.31, 30.42], [-1.68, 4.81, 30.07], [-0.9, 1.99, 28.69], [1.98, 2.57, 30.09], [5.83, 3.47, 48.93], [1.0, 3.56, 48.94], [-0.41, 0.97, 48.94], [-0.46, 2.67, 49.38], [4.49, 2.64, 49.19], [0.99, 5.14, 49.2], [0.97, 0.21, 49.2], [1.02, 6.14, 47.84], [-1.99, 6.48, 47.84], [3.62, 2.14, 47.84], [3.42, 0.39, 47.8], [6.25, 0.45, 47.75], [-1.81, 4.69, 47.75], [1.97, 2.83, 47.75], [-1.91, 3.71, 46.28], [1.17, 3.4, 46.28], [7.14, 0.88, 46.29], [-0.46, 2.66, 46.36], [4.44, 2.68, 46.32], [1.07, 5.16, 46.33], [0.95, 0.14, 46.33], [1.03, 6.13, 44.89], [-2.01, 6.48, 44.88], [3.63, 2.14, 44.88], [3.42, 0.39, 44.88], [6.27, 0.39, 44.87], [-1.87, 4.71, 44.87], [2.02, 2.87, 44.87], [-1.87, 3.71, 43.44], [1.17, 3.36, 43.45], [7.12, 0.9, 43.44], [-0.46, 2.66, 43.44], [4.48, 2.67, 43.44], [1.04, 5.13, 43.44], [0.94, 0.17, 43.44], [1.03, 6.13, 42.01], [-2.01, 6.48, 42.0], [3.63, 2.15, 42.01], [3.42, 0.39, 42.0], [6.27, 0.38, 42.0], [-1.88, 4.71, 42.0], [2.03, 2.88, 42.01], [-1.87, 3.71, 40.57], [1.17, 3.36, 40.57], [7.12, 0.9, 40.57], [-0.46, 2.66, 40.57], [4.48, 2.67, 40.57], [1.04, 5.13, 40.57], [0.94, 0.17, 40.56], [1.03, 6.13, 39.13], [-2.01, 6.48, 39.13], [3.63, 2.15, 39.13], [3.42, 0.39, 39.13], [6.27, 0.38, 39.13], [-1.88, 4.71, 39.13], [2.03, 2.88, 39.13], [-1.87, 3.71, 37.69], [1.17, 3.36, 37.69], [7.12, 0.9, 37.69], [-0.46, 2.66, 37.69], [4.48, 2.67, 37.69], [1.04, 5.13, 37.69], [0.94, 0.17, 37.69], [1.03, 6.13, 36.25], [-2.0, 6.47, 36.25], [3.63, 2.15, 36.25], [3.42, 0.39, 36.24], [6.27, 0.39, 36.26], [-1.87, 4.71, 36.26], [2.02, 2.87, 36.26], [-1.88, 3.71, 34.82], [1.17, 3.37, 34.82], [7.12, 0.9, 34.82], [-0.46, 2.66, 34.81], [4.47, 2.68, 34.83], [1.04, 5.14, 34.83], [0.94, 0.16, 34.83], [1.02, 6.09, 33.34], [-2.03, 6.49, 33.35], [3.66, 2.15, 33.35], [3.43, 0.39, 33.25], [6.22, 0.41, 33.41], [-1.83, 4.73, 33.4], [2.02, 2.81, 33.41], [-1.87, 3.69, 32.02], [1.14, 3.36, 32.02], [7.14, 0.94, 32.04], [-0.46, 2.67, 31.9], [4.55, 2.73, 32.03], [1.06, 5.03, 32.02], [0.85, 0.21, 32.04]], "relaxed_positions_A": [[5.11, 3.82, 6.62], [-2.55, 5.43, 8.4], [-1.18, 2.94, 8.28], [3.59, 0.18, 8.93], [3.76, 2.97, 8.41], [3.56, 4.76, 10.61], [1.62, 5.89, 10.39], [5.58, 1.33, 10.64], [3.57, 2.49, 10.8], [-0.24, 4.66, 10.64], [-2.24, 5.86, 10.78], [1.71, 1.28, 10.54], [-0.25, 2.42, 10.44], [7.72, 0.07, 12.39], [-1.74, 3.3, 12.46], [0.4, 6.6, 12.54], [1.9, 3.42, 12.39], [2.74, 5.23, 14.47], [4.71, 4.08, 14.47], [4.65, 1.84, 14.47], [6.61, 0.69, 14.47], [-1.15, 5.23, 14.47], [0.81, 4.08, 14.47], [0.76, 1.84, 14.47], [2.72, 0.69, 14.47], [0.0, 0.0, 16.5], [-1.9, 3.39, 16.5], [0.08, 6.79, 16.5], [1.99, 3.39, 16.5], [3.22, 4.95, 18.52], [1.26, 6.1, 18.52], [5.12, 1.56, 18.52], [3.16, 2.71, 18.52], [-0.67, 4.95, 18.52], [-2.63, 6.1, 18.52], [1.23, 1.56, 18.52], [-0.73, 2.71, 18.52], [0.0, 0.0, 20.55], [-1.9, 3.39, 20.55], [0.08, 6.79, 20.55], [1.99, 3.39, 20.55], [2.74, 5.23, 22.58], [4.71, 4.08, 22.58], [4.65, 1.84, 22.58], [6.61, 0.69, 22.58], [-1.15, 5.23, 22.58], [0.81, 4.08, 22.58], [0.76, 1.84, 22.58], [2.72, 0.69, 22.58], [0.0, 0.0, 24.61], [-1.9, 3.39, 24.61], [0.08, 6.79, 24.61], [1.99, 3.39, 24.61], [3.44, 4.77, 26.45], [1.52, 6.03, 26.49], [5.38, 1.5, 26.56], [3.35, 2.52, 26.44], [-0.43, 4.91, 26.54], [-2.44, 5.97, 26.5], [1.38, 1.42, 26.6], [-0.49, 2.67, 26.67], [4.02, 6.27, 28.71], [4.5, 3.48, 28.62], [3.42, 0.36, 28.28], [1.58, 4.4, 28.51], [0.35, 5.86, 30.44], [4.11, 1.68, 30.49], [6.04, 0.49, 30.16], [1.91, 0.31, 30.43], [-1.65, 4.81, 30.08], [-1.04, 2.0, 28.71], [2.01, 2.56, 30.1], [5.85, 3.47, 48.97], [1.01, 3.56, 48.98], [-0.4, 0.97, 48.98], [-0.44, 2.67, 49.42], [4.5, 2.64, 49.23], [1.0, 5.14, 49.24], [0.98, 0.2, 49.24], [1.03, 6.14, 47.88], [-1.98, 6.47, 47.88], [3.63, 2.13, 47.88], [3.43, 0.39, 47.84], [6.26, 0.45, 47.79], [-1.8, 4.69, 47.79], [1.98, 2.82, 47.79], [-1.9, 3.7, 46.32], [1.18, 3.39, 46.32], [7.15, 0.88, 46.33], [-0.45, 2.66, 46.4], [4.45, 2.68, 46.36], [1.08, 5.16, 46.37], [0.96, 0.13, 46.37], [1.04, 6.13, 44.93], [-1.99, 6.48, 44.92], [3.64, 2.14, 44.92], [3.43, 0.39, 44.92], [6.28, 0.39, 44.91], [-1.86, 4.71, 44.91], [2.03, 2.86, 44.91], [-1.86, 3.71, 43.48], [1.18, 3.36, 43.49], [7.13, 0.9, 43.48], [-0.45, 2.65, 43.48], [4.49, 2.67, 43.48], [1.05, 5.13, 43.48], [0.95, 0.17, 43.48], [1.04, 6.12, 42.05], [-2.0, 6.48, 42.04], [3.64, 2.14, 42.05], [3.43, 0.39, 42.04], [6.28, 0.37, 42.04], [-1.87, 4.71, 42.04], [2.04, 2.87, 42.05], [-1.86, 3.71, 40.61], [1.18, 3.36, 40.61], [7.13, 0.9, 40.61], [-0.45, 2.65, 40.61], [4.49, 2.67, 40.61], [1.05, 5.13, 40.61], [0.95, 0.17, 40.6], [1.04, 6.12, 39.17], [-2.0, 6.48, 39.16], [3.64, 2.14, 39.17], [3.43, 0.39, 39.17], [6.28, 0.37, 39.17], [-1.87, 4.71, 39.17], [2.04, 2.87, 39.17], [-1.86, 3.71, 37.73], [1.18, 3.36, 37.73], [7.13, 0.9, 37.73], [-0.45, 2.65, 37.73], [4.49, 2.67, 37.73], [1.05, 5.13, 37.73], [0.95, 0.17, 37.73], [1.04, 6.12, 36.29], [-2.0, 6.47, 36.29], [3.64, 2.15, 36.29], [3.43, 0.39, 36.26], [6.28, 0.38, 36.3], [-1.86, 4.7, 36.29], [2.03, 2.87, 36.3], [-1.87, 3.71, 34.85], [1.18, 3.36, 34.86], [7.13, 0.89, 34.87], [-0.45, 2.65, 34.83], [4.48, 2.67, 34.86], [1.05, 5.13, 34.85], [0.95, 0.16, 34.86], [1.03, 6.09, 33.37], [-2.02, 6.49, 33.38], [3.67, 2.16, 33.38], [3.43, 0.39, 33.27], [6.23, 0.4, 33.44], [-1.82, 4.73, 33.42], [2.04, 2.82, 33.43], [-1.86, 3.69, 32.05], [1.16, 3.37, 32.04], [7.16, 0.95, 32.08], [-0.44, 2.67, 31.9], [4.57, 2.72, 32.05], [1.07, 5.04, 32.03], [0.86, 0.2, 32.05]], "largest_force_eV_per_A": 0.056}, "notes_on_the_results": {"warnings": ["Alone, the slab of AgCuS has states deep in its gap, as a face that isn't fully reconstructed does. Its bare levels, the dipole and the work may therefore be far from a real surface's, and so may the line-up where the crystals hardly bond.", "The joined cell has next to no gap in r²SCAN, so the offsets depend on how the states there are filled.", "The joined cell has rearranged, moving an atom of Cu in AgCuS by 2.7 Å, and another search could end elsewhere.", "Alone, the slab of AgCuS has rearranged, moving an atom of Cu by 2.8 Å, much as in the joined cell. Its bare levels are that slab's, and the work is measured against it."]}, "run_times": ["structure search with the learned potential PET-MAD and D3 (163 atoms): 1,175 s on 16 vCPUs (AMD EPYC).", "r²SCAN+rVV10 potentials and edges of a bulk crystal in our DFT code, 2 runs (6 to 14 atoms): 7 to 9 s each on 16 vCPUs (AMD EPYC).", "HSE06 band edges of a bulk crystal in our DFT code, 2 runs (6 to 14 atoms): 12 to 13 s each on 16 vCPUs (AMD EPYC).", "r²SCAN+rVV10 relaxation of a slab in our DFT code, 7 runs (72 to 163 atoms): 65 to 2,089 s each on 16 vCPUs (AMD EPYC, Intel Xeon).", "r²SCAN+rVV10 single point of a slab in our DFT code, 7 runs (72 to 163 atoms): 43 to 614 s each on 16 vCPUs (Intel Xeon)."]}